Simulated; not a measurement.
{"formula": "FrYCdS3", "space_group": "Cmcm", "property": "band gap", "method": {"name": "HSE06, without phonons or spin–orbit coupling, but for the values that name the coupling", "program": "dft", "known_error": "In our tests on 150 semiconductors to which it gave 1 to 4 eV, HSE06 missed the measured gap by 0.3 eV on average, and was up to about 1 eV too narrow in ionic ones."}, "notes": ["The change that spin–orbit coupling makes to the gap is from HSE06 made self-consistent with it.", "In our tests on 16 gaps under 4 eV, HSE06 with the coupling was 0.2 eV narrower than measured on average, and it can be 1 eV narrower in an ionic crystal.", "The remaining notes are on the crystal's structure and ground state.", "Nearly all the compounds of Fr from which the hull is built are copies of like elements' compounds, so a missing competing phase is likelier than usual."], "structure": {"cell": {"a": 4.122, "b": 15.627, "c": 10.749}, "sites": [["Fr", "4c", 0, 0.2618, 0.25], ["Y", "4a", 0, 0, 0], ["Cd", "4c", 0, 0.5453, 0.25], ["S", "4c", 0, 0.9478, 0.25], ["S", "8f", 0, 0.3845, 0.5434]], "relaxed_in": "r²SCAN+rVV10", "starting_structure": "a guess, made by putting other elements into a structure that a learned potential had relaxed, and scaling its cell"}, "values": {"band_gap_eV": 3.67, "gap_type": "direct", "valence_top_at": "Γ", "conduction_bottom_at": "Γ", "least_direct_gap_eV": 3.67, "band_gap_with_spin_orbit_eV": 3.6, "least_direct_gap_with_spin_orbit_eV": 3.6}, "ground_state": {"method": "r²SCAN+rVV10", "program": "dft", "energy_above_hull_meV_per_atom": 3, "band_gap_eV": 3.1, "band_gap_with_spin_orbit_eV": 3.06, "magnetic_order": "none"}, "run_times": {"this_property": ["HSE06 single point with band energies (12 atoms, 20 k-points, bands at 5 k-points): 20 s on 16 vCPUs (Intel Xeon).", "HSE06 single point (12 atoms, 12 k-points): 19 s on 16 vCPUs (Intel Xeon).", "HSE06+SOC single point (12 atoms, 12 k-points): 4.2 min on 32 vCPUs (Intel Xeon).", "Together these used 2.4 vCPU-hours."]}}